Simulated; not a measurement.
{"material": "P6₃/mmc Ho(10-10) on Pm-3m BaSnO₃(100)", "family": "metals on semiconductors and insulators", "design": {"substrate": "BaSnO3", "film": "Ho", "fit": 1}, "method": "One abrupt interface between two stoichiometric slabs in vacuum, at 0 K, with the film strained to the substrate. Indices are on the axes of each space group's standard setting. Each crystal was relaxed beforehand in r²SCAN+rVV10 in VASP. The learned potential PET-MAD ranked its faces and endings, and with D3 chose the arrangement, and but for magnetic metals and some other magnets set the film's thinning and inner displacements and each slab's far face, which DFT holds as they are. r²SCAN+rVV10 in our DFT code (PAW, 480 eV, dipole correction) relaxed up to 6 Å on each side of the interface, and the same atoms of each slab alone, for up to three pairs of endings. The values are those of the pair with the highest work of separation less the cost of its two cuts, which is the potential's less what the bare slabs gain in DFT. Band edges are those of the unstrained bulk crystals in HSE06, plus any spin–orbit shift from r²SCAN in VASP, lined up by the atoms' potentials in each slab's middle, and followed to the interface along any field there.", "check_against_measurements": {"summary": "The barriers were compared with published measurements on 249 pairs, whatever face was measured and with a pair's two barriers related by its measured gap, and were 0.45 eV off for electrons and 0.53 for holes (root mean square), with the largest misses on wide gaps. Their differences between two substrates under one metal beat predicting none, though for electrons only narrowly without the gaps of over 5 eV, but those between two metals on one substrate didn't: they were 0.44 eV off against 0.38, though 70% of those measured at 0.2 eV or more had the right sign. The works were compared with those of 62 pairs, mostly from liquid drops on ceramics or glass and then raised by 28% (the median by which the solid metals' calculated surface energies exceed their liquids' measured surface tensions), and were 0.76 J/m² too high on average, most of all on nitrides, SiC and diamond, and their differences were worse than predicting none (1.04 against 0.54 J/m²). The dipole is unchecked. Where two metals' barriers were calculated to differ by 0.65 eV or more, the measured difference was typically a third of that, so a ranking of metals is the calculation's, and may not hold in real contacts. The 25 electron barriers that were calculated at 0.6 eV or less, with 1.5 eV or more for holes, were 0.5 eV too low on average. About a fifth of the library was added after this comparison: most of its magnets, ordered alloys and semimetals, every crystal of over 24 atoms, and those with Pr, Nd or a noble gas. Eleven electron barriers with those metals, seven of them Cr's, were then 0.77 eV off, or 0.43 without Cr on BN, which was 2.2 eV too low. Three more were stopped unfinished.", "properties": {"electron barrier": {"bar": "missed, with an error in a change of substrate of 0.63 eV, against a bar of 0.40 and 1.31 for predicting no change", "least_change_taken_as_resolved": "0.65 eV"}, "hole barrier": {"bar": "missed, with an error in a change of substrate of 0.80 eV, against a bar of 0.40 and 1.71 for predicting no change", "least_change_taken_as_resolved": "0.8 eV"}}, "failed": {"a barrier's change between two metals on one substrate": "an error of 0.44 eV, against a bar of 0.40 and 0.38 for predicting no change", "work of separation": "an error in a change of 1.04 J/m², against a bar of 0.45 and 0.54 for predicting no change"}}, "known_limit": "Against measurements of liquid metals on crystals with a gap, this method's works of separation did worse than predicting no change. They are those of ideal, clean faces, and can be many times the measured ones, above all on diamond, SiC and nitrides. Where our DFT code holds a lanthanide's 4f shell in the core, it uses pslibrary's PAW files with an added f projector. That projector was set by agreement with VASP, so a repeat in VASP isn't wholly independent.", "warnings": ["The 4f electrons of Ho are held in the core, as for a trivalent atom, by pslibrary's PAW files with an added f projector that was set by agreement with VASP.", "Nothing tests how far the two crystals would react in time, or whether this interface could be grown. Other faces, endings or oxygen contents can give very different values."], "caution": "Some of these results are doubtful; see the notes after them.", "substrate": {"formula": "BaSnO3", "space_group": "Pm-3m", "lattice_lengths_A": [4.123, 4.123, 4.123], "face": "(100)", "cells_in_the_ending": 1, "outer_planes_before_relaxing": "BaO, SnO₂ at 2.1 Å", "on_the_relaxed_bare_face": "each element's outermost atom lies at a depth of 0.0 Å for O, 0.1 Å for Ba and 2.0 Å for Sn", "hse06_gap_eV": 2.58, "r2scan_rvv10_gap_without_spin_orbit_coupling_eV": 1.63, "spin_orbit_coupling_included": true, "bare_ionisation_energy_eV": 4.93, "bare_electron_affinity_eV": 2.34}, "film": {"formula": "Ho", "space_group": "P6_3/mmc", "lattice_lengths_A": [3.595, 3.595, 5.544], "face": "(10-10)", "cells_in_the_ending": 1, "outer_planes_before_relaxing": "Ho, Ho at 1.0 Å", "note": "The lattice lengths are the unstrained crystal's, and the bare levels the strained film's.", "bare_work_function_eV": 3.51}, "fit": "5 cells of Ho(10-10) on 6 of BaSnO₃(100), with [2-423] along [012], in 102.0 Å² and 190 atoms; the film is strained by +2.6% and −0.2% in the plane and −0.9% along its normal", "values": {"electron_barrier_eV": -0.94, "hole_barrier_eV": 3.52, "work_of_separation_J_per_m2": 1.33, "shortest_distance_across_A": 2.11, "interface_dipole_eV": 2.11}, "standard_errors": {"electron_barrier_eV": 0.94, "hole_barrier_eV": 0.94, "interface_dipole_eV": 0.94}, "definitions": {"electron_barrier_eV": "The substrate's conduction edge less the Fermi level.", "hole_barrier_eV": "The Fermi level less the substrate's valence edge.", "work_of_separation_J_per_m2": "The energy to part the interface into two relaxed slabs, with the film still strained.", "shortest_distance_across_A": "The shortest distance between an atom of the substrate and one of the film.", "interface_dipole_eV": "How far joining raises the film's levels against the substrate's, from where a common vacuum level puts them.", "standard_errors": "Rough allowances for tied endings, a field in a slab, charge in r²SCAN's bands or a semimetal's gap on the k-mesh. They aren't statistical, and leave out the method's own error."}, "search": ["the learned potential PET-MAD, with D3's dispersion, relaxed 32 placings of 2 pairs of endings, and has a work of separation of 1.57 J/m² for this one", "BaSnO₃ ends, before relaxing and in one cell of its face, in BaO, SnO₂ at 2.1 Å", "Ho ends, before relaxing and in one cell of its face, in Ho, Ho at 1.0 Å", "the potential has no spin, and was given Y in place of Ho"], "other_endings": [], "bonding": "shortest distance across 2.11 Å (Ho–O, the film's atom first); contacts within 1.17 times their covalent radii and 0.7 Å of both atoms' shortest: Ho–O 5.9 per nm² at 2.11–2.14 Å, Ho–Ba 3.9 per nm² at 3.81–4.17 Å", "structure": {"cell_A": [[4.123, 8.247, 0.0], [-8.247, 8.247, 0.0], [0.0, 0.0, 44.8]], "symbols": "Sn O O Ba O Sn O O Ba O Sn O O Ba O Sn O O Ba O Sn O O Ba O Sn O O Ba O Sn O O Ba O Sn O O Ba O Sn O O Ba O Sn O O Ba O Sn O O Ba O Sn O O Ba O Sn O O Ba O Sn O O Ba O Sn O O Ba O Sn O O Ba O Sn O O Ba O Sn O O Ba O Sn O O Ba O Sn O O Ba O Sn O O Ba O Sn O O Ba O Sn O O Ba O Sn O O Ba O Sn O O Ba O Sn O O Ba O Sn O O Ba O Sn O O Ba O Sn O O Ba O Sn O O Ba O Ho Ho Ho Ho Ho Ho Ho Ho Ho Ho Ho Ho Ho Ho Ho Ho Ho Ho Ho Ho Ho Ho Ho Ho Ho Ho Ho Ho Ho Ho Ho Ho Ho Ho Ho Ho Ho Ho Ho Ho", "substrate_atoms": 150, "positions_from_the_learned_potential_A": [[-2.06, 6.18, 6.59], [-4.12, 6.18, 6.57], [-2.06, 4.12, 6.57], [-0.0, 12.37, 8.56], [-2.06, 6.18, 8.62], [-2.06, 6.18, 10.68], [-4.12, 6.18, 10.67], [-2.06, 4.12, 10.67], [-4.12, 4.12, 12.73], [-2.06, 6.18, 12.73], [-2.06, 6.18, 14.8], [-4.12, 6.18, 14.8], [-2.06, 4.12, 14.8], [-4.12, 4.12, 16.86], [-2.06, 6.18, 16.86], [-2.06, 6.18, 18.92], [-4.12, 6.18, 18.92], [-2.06, 4.12, 18.92], [-0.0, 12.37, 20.88], [-2.06, 6.2, 21.03], [-2.07, 6.19, 23.05], [-4.13, 6.19, 23.14], [-2.07, 4.13, 23.13], [0.0, 12.34, 24.94], [-2.1, 6.22, 25.22], [-2.06, 10.31, 6.59], [-4.12, 10.31, 6.57], [-2.06, 8.24, 6.57], [-4.12, 8.24, 8.56], [-2.06, 10.31, 8.62], [-2.06, 10.31, 10.68], [-4.12, 10.31, 10.67], [-2.06, 8.24, 10.67], [-4.12, 8.25, 12.73], [-2.06, 10.31, 12.73], [-2.06, 10.31, 14.8], [-4.12, 10.31, 14.8], [-2.06, 8.25, 14.8], [-4.12, 8.25, 16.86], [-2.06, 10.31, 16.86], [-2.06, 10.31, 18.92], [-4.12, 10.31, 18.92], [-2.06, 8.25, 18.92], [-4.13, 8.25, 20.88], [-2.06, 10.31, 21.03], [-2.06, 10.3, 23.06], [-4.13, 10.31, 23.16], [-2.08, 8.26, 23.15], [-4.15, 8.27, 24.92], [-2.1, 10.3, 25.33], [-2.06, 14.43, 6.59], [-4.12, 14.43, 6.57], [-2.06, 12.37, 6.57], [-4.12, 12.37, 8.56], [-2.06, 14.43, 8.62], [-2.06, 14.43, 10.68], [-4.12, 14.43, 10.67], [-2.06, 12.37, 10.67], [-4.12, 12.37, 12.73], [-2.06, 14.43, 12.73], [-2.06, 14.43, 14.8], [-4.12, 14.43, 14.8], [-2.06, 12.37, 14.8], [-4.12, 12.37, 16.86], [-2.06, 14.43, 16.86], [-2.06, 14.43, 18.92], [-4.12, 14.43, 18.92], [-2.06, 12.37, 18.92], [-4.12, 12.37, 20.87], [-6.18, 6.19, 21.03], [-2.06, 14.43, 23.05], [-4.11, 14.43, 23.12], [-2.06, 12.36, 23.15], [-4.12, 12.34, 24.9], [-2.07, 14.41, 25.23], [-6.19, 10.31, 6.59], [-0.0, 2.06, 6.57], [-6.18, 8.24, 6.57], [-4.12, 16.49, 8.56], [-6.18, 10.31, 8.62], [-6.18, 10.31, 10.68], [0.0, 2.06, 10.67], [-6.18, 8.24, 10.67], [0.0, 0.0, 12.73], [-6.18, 10.31, 12.73], [-6.18, 10.31, 14.8], [-0.0, 2.06, 14.8], [-6.18, 8.25, 14.8], [0.0, 0.0, 16.86], [-6.18, 10.31, 16.86], [-6.18, 10.31, 18.92], [-0.0, 2.06, 18.92], [-6.18, 8.25, 18.92], [4.12, 8.25, 20.88], [-6.18, 10.3, 21.03], [-6.19, 10.32, 23.06], [0.01, 2.07, 23.14], [-6.18, 8.25, 23.16], [-8.23, 8.26, 24.92], [-6.16, 10.33, 25.33], [2.06, 6.18, 6.59], [-0.0, 6.18, 6.57], [-6.18, 12.37, 6.57], [-0.0, 4.12, 8.56], [2.06, 6.18, 8.62], [2.06, 6.18, 10.68], [0.0, 6.18, 10.67], [-6.18, 12.37, 10.67], [-0.0, 4.12, 12.73], [2.06, 6.18, 12.73], [2.06, 6.18, 14.8], [0.0, 6.18, 14.8], [2.06, 4.12, 14.8], [-0.0, 4.12, 16.86], [2.06, 6.18, 16.86], [2.06, 6.18, 18.92], [0.0, 6.18, 18.92], [2.06, 4.12, 18.92], [-0.0, 4.13, 20.88], [2.06, 6.18, 21.02], [2.07, 6.19, 23.04], [-0.0, 6.2, 23.14], [-6.17, 12.37, 23.13], [-0.01, 4.16, 24.92], [2.1, 6.16, 25.18], [2.06, 10.31, 6.59], [-0.0, 10.31, 6.57], [2.06, 8.24, 6.57], [-0.0, 8.24, 8.56], [2.06, 10.31, 8.62], [2.06, 10.31, 10.68], [0.0, 10.31, 10.67], [2.06, 8.24, 10.67], [-0.0, 8.25, 12.73], [-2.06, 2.06, 12.73], [-2.06, 2.06, 14.8], [0.0, 10.31, 14.8], [2.06, 8.25, 14.8], [-0.0, 8.25, 16.86], [-2.06, 2.06, 16.86], [-2.06, 2.06, 18.92], [0.0, 10.31, 18.92], [2.06, 8.25, 18.92], [-0.0, 8.25, 20.88], [-2.06, 2.06, 21.02], [-2.06, 2.07, 23.05], [-0.0, 10.3, 23.15], [2.07, 8.25, 23.12], [0.01, 8.25, 24.94], [-2.03, 2.07, 25.19], [-4.69, 9.53, 38.23], [-1.81, 7.88, 37.16], [-6.34, 8.71, 35.17], [-3.45, 7.06, 34.13], [-4.71, 9.59, 31.93], [-1.99, 7.87, 30.87], [-4.13, 16.37, 29.17], [-2.29, 6.34, 27.36], [1.08, 6.23, 38.23], [-4.28, 12.83, 37.16], [-0.57, 5.41, 35.17], [-5.92, 12.01, 34.13], [1.13, 6.24, 31.8], [-4.22, 12.75, 30.06], [-0.25, 4.6, 29.07], [-6.15, 10.37, 27.51], [-1.39, 11.18, 38.23], [1.49, 9.53, 37.16], [-3.04, 10.36, 35.17], [-0.15, 8.71, 34.13], [-1.45, 11.24, 31.93], [1.65, 9.74, 31.19], [-2.15, 10.28, 27.52], [0.31, 8.17, 28.9], [-3.87, 16.13, 38.23], [-5.11, 6.23, 37.16], [2.73, 7.06, 35.17], [-2.62, 13.66, 34.13], [-3.9, 15.96, 32.25], [-5.24, 6.41, 30.87], [2.21, 6.09, 27.3], [-2.1, 14.33, 27.37], [-2.22, 4.58, 38.23], [0.67, 2.93, 37.16], [0.26, 12.01, 35.17], [-0.98, 2.11, 34.13], [-2.2, 4.68, 32.04], [0.71, 2.67, 31.19], [0.16, 12.14, 29.11], [-1.88, 2.08, 27.31]], "relaxed_positions_A": [[-2.06, 6.18, 6.59], [-4.12, 6.18, 6.57], [-2.06, 4.12, 6.57], [-0.0, 12.37, 8.56], [-2.06, 6.18, 8.62], [-2.06, 6.18, 10.68], [-4.12, 6.18, 10.67], [-2.06, 4.12, 10.67], [-4.12, 4.12, 12.73], [-2.06, 6.18, 12.73], [-2.06, 6.18, 14.8], [-4.12, 6.18, 14.8], [-2.06, 4.12, 14.8], [-4.12, 4.12, 16.86], [-2.06, 6.18, 16.86], [-2.06, 6.18, 18.92], [-4.12, 6.18, 18.92], [-2.06, 4.12, 18.92], [0.0, 12.37, 20.92], [-2.06, 6.19, 21.02], [-2.08, 6.19, 23.08], [-4.13, 6.19, 23.13], [-2.07, 4.13, 23.13], [0.0, 12.32, 25.0], [-2.15, 6.24, 25.26], [-2.06, 10.31, 6.59], [-4.12, 10.31, 6.57], [-2.06, 8.24, 6.57], [-4.12, 8.24, 8.56], [-2.06, 10.31, 8.62], [-2.06, 10.31, 10.68], [-4.12, 10.31, 10.67], [-2.06, 8.24, 10.67], [-4.12, 8.25, 12.73], [-2.06, 10.31, 12.73], [-2.06, 10.31, 14.8], [-4.12, 10.31, 14.8], [-2.06, 8.25, 14.8], [-4.12, 8.25, 16.86], [-2.06, 10.31, 16.86], [-2.06, 10.31, 18.92], [-4.12, 10.31, 18.92], [-2.06, 8.25, 18.92], [-4.12, 8.24, 20.91], [-2.06, 10.3, 21.03], [-2.06, 10.29, 23.08], [-4.13, 10.3, 23.14], [-2.07, 8.25, 23.16], [-4.17, 8.26, 24.95], [-2.14, 10.28, 25.4], [-2.06, 14.43, 6.59], [-4.12, 14.43, 6.57], [-2.06, 12.37, 6.57], [-4.12, 12.37, 8.56], [-2.06, 14.43, 8.62], [-2.06, 14.43, 10.68], [-4.12, 14.43, 10.67], [-2.06, 12.37, 10.67], [-4.12, 12.37, 12.73], [-2.06, 14.43, 12.73], [-2.06, 14.43, 14.8], [-4.12, 14.43, 14.8], [-2.06, 12.37, 14.8], [-4.12, 12.37, 16.86], [-2.06, 14.43, 16.86], [-2.06, 14.43, 18.92], [-4.12, 14.43, 18.92], [-2.06, 12.37, 18.92], [-4.12, 12.37, 20.91], [-6.18, 6.18, 21.02], [-2.06, 14.42, 23.07], [-4.12, 14.42, 23.1], [-2.05, 12.35, 23.14], [-4.11, 12.33, 24.93], [-2.08, 14.4, 25.29], [-6.19, 10.31, 6.59], [-0.0, 2.06, 6.57], [-6.18, 8.24, 6.57], [-4.12, 16.49, 8.56], [-6.18, 10.31, 8.62], [-6.18, 10.31, 10.68], [0.0, 2.06, 10.67], [-6.18, 8.24, 10.67], [0.0, 0.0, 12.73], [-6.18, 10.31, 12.73], [-6.18, 10.31, 14.8], [0.0, 2.06, 14.8], [-6.18, 8.25, 14.8], [0.0, 0.0, 16.86], [-6.18, 10.31, 16.86], [-6.18, 10.31, 18.92], [0.0, 2.06, 18.92], [-6.18, 8.25, 18.92], [4.12, 8.24, 20.91], [-6.18, 10.3, 21.02], [-6.19, 10.32, 23.07], [0.01, 2.07, 23.13], [-6.18, 8.25, 23.15], [-8.23, 8.24, 24.96], [-6.16, 10.34, 25.4], [2.06, 6.18, 6.59], [-0.0, 6.18, 6.57], [-6.18, 12.37, 6.57], [-0.0, 4.12, 8.56], [2.06, 6.18, 8.62], [2.06, 6.18, 10.68], [0.0, 6.18, 10.67], [-6.18, 12.37, 10.67], [0.0, 4.12, 12.73], [2.06, 6.18, 12.73], [2.06, 6.18, 14.8], [0.0, 6.18, 14.8], [2.06, 4.12, 14.8], [0.0, 4.12, 16.86], [2.06, 6.18, 16.86], [2.06, 6.18, 18.92], [0.0, 6.18, 18.92], [2.06, 4.12, 18.92], [-0.01, 4.13, 20.92], [2.05, 6.19, 21.01], [2.06, 6.19, 23.07], [-0.01, 6.21, 23.16], [-6.19, 12.37, 23.12], [-0.01, 4.18, 24.96], [2.11, 6.14, 25.23], [2.06, 10.31, 6.59], [-0.0, 10.31, 6.57], [2.06, 8.24, 6.57], [-0.0, 8.24, 8.56], [2.06, 10.31, 8.62], [2.06, 10.31, 10.68], [0.0, 10.31, 10.67], [2.06, 8.24, 10.67], [0.0, 8.25, 12.73], [-2.06, 2.06, 12.73], [-2.06, 2.06, 14.8], [0.0, 10.31, 14.8], [2.06, 8.25, 14.8], [0.0, 8.25, 16.86], [-2.06, 2.06, 16.86], [-2.06, 2.06, 18.92], [0.0, 10.31, 18.92], [2.06, 8.25, 18.92], [-0.0, 8.25, 20.92], [-2.07, 2.06, 21.02], [-2.05, 2.06, 23.08], [0.0, 10.29, 23.18], [2.06, 8.25, 23.14], [0.02, 8.26, 25.06], [-1.99, 2.08, 25.24], [-4.65, 9.53, 37.99], [-1.76, 7.88, 36.92], [-6.29, 8.71, 34.93], [-3.4, 7.06, 33.88], [-4.67, 9.58, 31.85], [-1.96, 7.9, 30.74], [-4.23, 16.34, 29.09], [-2.38, 6.37, 27.36], [1.12, 6.23, 37.99], [-4.24, 12.83, 36.92], [-0.52, 5.41, 34.93], [-5.88, 12.01, 33.88], [1.17, 6.25, 31.69], [-4.15, 12.79, 30.14], [-0.34, 4.76, 29.08], [-6.13, 10.35, 27.53], [-1.35, 11.18, 37.99], [1.54, 9.53, 36.92], [-2.99, 10.36, 34.93], [-0.11, 8.71, 33.88], [-1.39, 11.22, 31.78], [1.71, 9.8, 31.06], [-2.24, 10.29, 27.54], [0.34, 8.21, 28.85], [-3.82, 16.13, 37.99], [-5.06, 6.23, 36.92], [2.78, 7.06, 34.93], [-2.58, 13.66, 33.88], [-3.87, 15.98, 32.08], [-5.22, 6.44, 30.74], [2.27, 5.97, 27.32], [-2.14, 14.3, 27.42], [-2.17, 4.58, 37.99], [0.71, 2.93, 36.92], [0.3, 12.01, 34.93], [-0.93, 2.11, 33.88], [-2.2, 4.72, 31.85], [0.73, 2.68, 31.02], [0.15, 12.05, 29.05], [-1.72, 2.17, 27.35]], "largest_force_eV_per_A": 0.071}, "notes_on_the_results": {"warnings": ["Alone, the slab of BaSnO₃ has states deep in its gap, as a face that isn't fully reconstructed does. Its bare levels, the dipole and the work may therefore be far from a real surface's, and so may the line-up where the crystals hardly bond.", "The Fermi level has reached r²SCAN's own conduction band, whose carriers hold it back, so the barriers are less sure. The edges are read just behind the relaxed atoms.", "A negative barrier's size isn't reliable, since the edges were corrected after the charge had settled, and the k-mesh misses the band's extremum. It means that there is little or no barrier, and that the other is about the gap.", "The joined cell has rearranged, moving an atom of Ho in Ho by 2.2 Å, and another search could end elsewhere."]}, "run_times": ["structure search with the learned potential PET-MAD and D3 (190 atoms): 1,025 s on 16 vCPUs (AMD EPYC).", "r²SCAN+rVV10 potentials and edges of a bulk crystal in our DFT code (5 atoms): 8 s on 16 vCPUs (AMD EPYC).", "HSE06 band edges of a bulk crystal in our DFT code (5 atoms): 6 s on 16 vCPUs (AMD EPYC).", "r²SCAN+rVV10 relaxation of a slab in our DFT code, 3 runs (40 to 190 atoms): 43 to 627 s each on 16 vCPUs (Intel Xeon).", "r²SCAN+rVV10 single point of a slab in our DFT code (190 atoms): 404 s on 60 vCPUs (Intel Xeon).", "r²SCAN+rVV10 single point of a slab in our DFT code, 2 runs (40 to 150 atoms): 90 to 432 s each on 16 vCPUs (Intel Xeon)."]}